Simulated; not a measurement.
{"material": "I4/mcm BaTe₂(101) on I-4 ZnAl₂Se₄(100)", "family": "junctions of semiconductors and insulators", "design": {"substrate": "ZnAl2Se4", "film": "BaTe2", "fit": 1}, "method": "One abrupt interface between two stoichiometric slabs in vacuum, at 0 K, with the film strained to the substrate. Indices are on the axes of each space group's standard setting. Each crystal was relaxed beforehand in r²SCAN+rVV10 in VASP. The learned potential PET-MAD ranked its faces and endings, and with D3 chose the arrangement, and but for magnetic metals and some other magnets set the film's thinning and inner displacements and each slab's far face, which DFT holds as they are. r²SCAN+rVV10 in our DFT code (PAW, 480 eV, dipole correction) relaxed up to 6 Å on each side of the interface, and the same atoms of each slab alone, for up to three pairs of endings. The values are those of the pair with the highest work of separation less the cost of its two cuts, which is the potential's less what the bare slabs gain in DFT. Band edges are those of the unstrained bulk crystals in HSE06, plus any spin–orbit shift from r²SCAN in VASP, lined up by the atoms' potentials in each slab's middle, and followed to the interface along any field there.", "check_against_measurements": {"summary": "The valence offsets were compared with published measurements on 103 pairs, whatever face was measured, and the conduction offsets on 40, many of them derived from measured gaps. They were 0.91 and 0.93 eV off (root mean square). Half of the valence offsets were within 0.38 eV, but 19 missed by over 1 eV, and the worst by 3.9 eV. Sorted afterwards, those with a face that is said to be made neutral by a partly filled plane, or with a warning of a field, did no better than predicting no change, and those with a gap of over 6 eV were about 1.2 eV off. The work and the dipole are unchecked. About a fifth of the library was added after this comparison: most of its magnets, ordered alloys and semimetals, every crystal of over 24 atoms, and those with Pr, Nd or a noble gas.", "properties": {"valence offset": {"bar": "missed, with a mean error in a change of 0.92 eV, against a bar of 0.35 and 1.76 for predicting no change", "least_change_taken_as_resolved": "0.95 eV"}, "conduction offset": {"bar": "missed, with a mean error in a change of 0.70 eV, against a bar of 0.35 and 1.42 for predicting no change", "least_change_taken_as_resolved": "0.95 eV"}}}, "known_limit": "Our DFT code often warns that a k-mesh, which is shifted off Γ, lacks the crystal's symmetry. For 107 bulk crystals with that warning, the HSE06 gaps were within 0.1 eV of VASP's. Its effect on the slabs is untested.", "warnings": ["Nothing tests how far the two crystals would react in time, or whether this interface could be grown. Other faces, endings or oxygen contents can give very different values."], "caution": "Some of these results are doubtful; see the notes after them.", "substrate": {"formula": "ZnAl2Se4", "space_group": "I-4", "lattice_lengths_A": [5.543, 5.543, 10.852], "face": "(100)", "cells_in_the_ending": 1, "outer_planes_before_relaxing": "Se₂, ZnAl₂ at 1.5 Å, Se₄ at 2.8 Å (the cut goes through a plane of Se₄, and leaves it partly filled, with Se₂)", "on_the_relaxed_bare_face": "each element's outermost atom lies at a depth of 0.0 Å for Se, 1.3 Å for Al and 1.8 Å for Zn", "hse06_gap_eV": 3.23, "r2scan_rvv10_gap_without_spin_orbit_coupling_eV": 2.89, "spin_orbit_coupling_included": true, "bare_ionisation_energy_eV": 7.28, "bare_electron_affinity_eV": 4.05}, "film": {"formula": "BaTe2", "space_group": "I4/mcm", "lattice_lengths_A": [7.206, 7.206, 8.941], "face": "(101)", "cells_in_the_ending": 1, "outer_planes_before_relaxing": "Te, Ba at 0.6 Å, Te at 1.3 Å, Te at 2.8 Å", "on_the_relaxed_bare_face": "each element's outermost atom lies at a depth of 0.0 Å for Te and 0.8 Å for Ba", "note": "The lattice lengths are the unstrained crystal's, and the bare levels the strained film's.", "hse06_gap_eV": 1.08, "r2scan_rvv10_gap_without_spin_orbit_coupling_eV": 0.75, "spin_orbit_coupling_included": true, "bare_ionisation_energy_eV": 4.47, "bare_electron_affinity_eV": 3.39}, "fit": "3 cells of BaTe₂(101) on 2 of ZnAl₂Se₄(100), with [10-1] along [010], in 120.3 Å² and 170 atoms; the film is strained by +0.4% and −3.5% in the plane and +1.2% along its normal", "values": {"valence_offset_eV": 1.51, "conduction_offset_eV": -0.64, "work_of_separation_J_per_m2": 0.63, "shortest_distance_across_A": 2.59, "interface_dipole_eV": -1.3, "alignment": "straddling (type I), with the lower conduction edge in BaTe₂ and the higher valence edge in BaTe₂"}, "standard_errors": {}, "definitions": {"valence_offset_eV": "The film's valence edge less the substrate's.", "conduction_offset_eV": "The film's conduction edge less the substrate's.", "work_of_separation_J_per_m2": "The energy to part the interface into two relaxed slabs, with the film still strained.", "shortest_distance_across_A": "The shortest distance between an atom of the substrate and one of the film.", "interface_dipole_eV": "How far joining raises the film's levels against the substrate's, from where a common vacuum level puts them."}, "search": ["the learned potential PET-MAD, with D3's dispersion, relaxed 32 placings, and has a work of separation of 0.61 J/m² for this one", "ZnAl₂Se₄ ends, before relaxing and in one cell of its face, in Se₂, ZnAl₂ at 1.5 Å, Se₄ at 2.8 Å (the cut goes through a plane of Se₄, and leaves it partly filled, with Se₂)", "BaTe₂ ends, before relaxing and in one cell of its face, in Te, Ba at 0.6 Å, Te at 1.3 Å, Te at 2.8 Å"], "other_endings": [], "bonding": "shortest distance across 2.59 Å (Te–Al, the film's atom first); contacts within 1.17 times their covalent radii and 0.7 Å of both atoms' shortest: Te–Al 0.8 per nm² at 2.59 Å, Te–Zn 0.8 per nm² at 2.61 Å, Ba–Se 4.2 per nm² at 3.17–3.59 Å", "structure": {"cell_A": [[-11.086, 0.0, 0.0], [-5.543, -10.852, 0.0], [0.0, 0.0, 56.0]], "symbols": "Se Se Zn Al Al Se Se Se Se Zn Al Al Se Se Se Se Zn Al Al Se Se Se Se Zn Al Al Se Se Se Se Zn Al Al Se Se Se Se Zn Al Al Se Se Se Se Zn Al Al Se Se Se Se Zn Al Al Se Se Se Se Zn Al Al Se Se Se Se Zn Al Al Se Se Se Se Zn Al Al Se Se Se Se Zn Al Al Se Se Se Se Zn Al Al Se Se Se Se Zn Al Al Se Se Te Ba Te Te Ba Te Te Ba Te Te Ba Te Te Ba Te Te Ba Te Te Ba Te Te Ba Te Te Ba Te Te Ba Te Te Ba Te Te Ba Te Te Ba Te Te Ba Te Te Ba Te Te Ba Te Te Ba Te Te Ba Te Te Ba Te Te Ba Te Te Ba Te Te Ba Te Te Ba Te Te Ba Te", "substrate_atoms": 98, "positions_from_the_learned_potential_A": [[-9.62, -9.57, 6.79], [-6.97, -6.71, 6.9], [-16.28, -10.39, 8.62], [-11.46, -5.87, 8.73], [-8.35, -8.2, 8.14], [-6.95, -3.97, 9.68], [-9.63, -1.44, 9.73], [-9.67, -6.9, 9.8], [-6.99, -9.38, 9.83], [-8.33, -5.4, 11.18], [-8.3, -0.02, 11.15], [-11.08, -2.7, 11.16], [-9.71, -9.44, 12.48], [-6.85, -6.86, 12.53], [-7.0, -1.43, 12.57], [-9.68, -3.99, 12.62], [-5.54, 0.0, 13.93], [-5.54, -5.43, 13.93], [-8.31, -8.14, 13.93], [-6.95, -3.99, 15.25], [-9.63, -1.43, 15.3], [-9.77, -6.86, 15.34], [-6.91, -9.42, 15.39], [-8.31, -5.43, 16.71], [-2.77, 0.0, 16.71], [-11.09, -2.71, 16.71], [-9.72, -9.42, 18.02], [-6.85, -6.86, 18.07], [-7.0, -1.43, 18.11], [-9.68, -3.99, 18.17], [-5.54, 0.0, 19.48], [-11.09, -5.43, 19.48], [-8.31, -8.14, 19.48], [-6.93, -3.98, 20.8], [-9.66, -1.48, 20.81], [-9.73, -6.82, 20.89], [-6.88, -9.41, 20.94], [-8.22, -5.42, 22.29], [-2.71, -0.05, 22.22], [-11.12, -2.73, 22.24], [-9.55, -9.38, 23.51], [-6.79, -6.69, 23.8], [-7.06, -1.45, 23.64], [-9.68, -3.97, 23.75], [-11.43, -10.41, 24.51], [-10.79, -5.87, 24.53], [-8.16, -8.16, 25.12], [-9.8, -6.91, 26.32], [-7.1, -9.67, 26.54], [-15.17, -9.57, 6.79], [-12.52, -6.71, 6.9], [-10.74, -10.39, 8.62], [-5.91, -5.87, 8.73], [-13.89, -8.2, 8.14], [-12.49, -3.97, 9.68], [-4.09, -1.44, 9.73], [-4.13, -6.9, 9.8], [-12.53, -9.38, 9.83], [-2.78, -5.4, 11.18], [-2.76, -0.02, 11.15], [-5.53, -2.7, 11.16], [-15.26, -9.44, 12.48], [-12.4, -6.86, 12.53], [-1.46, -1.43, 12.57], [-4.14, -3.99, 12.62], [0.0, 0.0, 13.93], [-11.09, -5.43, 13.93], [-13.86, -8.14, 13.93], [-12.49, -3.99, 15.25], [-4.08, -1.43, 15.3], [-4.23, -6.86, 15.34], [-12.45, -9.42, 15.39], [-13.86, -5.43, 16.71], [-8.31, 0.0, 16.71], [-5.54, -2.71, 16.71], [-15.26, -9.42, 18.02], [-12.4, -6.86, 18.07], [-1.46, -1.43, 18.11], [-4.14, -3.99, 18.17], [0.0, 0.0, 19.48], [-5.54, -5.43, 19.48], [-13.86, -8.14, 19.48], [-12.5, -3.98, 20.76], [-4.09, -1.43, 20.84], [-4.25, -6.85, 20.88], [-12.48, -9.47, 20.93], [-2.9, -5.29, 22.22], [-8.4, -0.03, 22.21], [-5.52, -2.7, 22.27], [-15.31, -9.45, 23.52], [-12.5, -6.89, 23.36], [-1.45, -1.47, 23.68], [-4.13, -3.89, 23.78], [-0.01, -0.0, 25.08], [-5.48, -5.26, 25.32], [-13.84, -8.16, 24.93], [-3.91, -6.7, 26.34], [-12.52, -9.51, 26.35], [-5.63, -1.03, 49.21], [-7.68, -5.23, 48.5], [-4.24, -5.91, 48.07], [-3.35, -3.79, 46.17], [-11.09, -4.7, 45.72], [-7.77, -3.76, 45.08], [-6.63, -5.71, 43.44], [-3.34, -4.75, 42.84], [-5.61, -2.1, 42.2], [-4.42, -7.38, 40.62], [-6.68, -4.72, 39.98], [-3.4, -3.76, 39.38], [-13.35, -5.71, 37.77], [-10.06, -4.75, 37.16], [-6.79, -5.71, 36.52], [-5.6, -3.76, 34.94], [-13.4, -4.72, 34.3], [-4.58, -7.38, 33.7], [-8.89, -5.65, 32.05], [-5.55, -4.8, 31.36], [-13.1, -4.96, 30.88], [-11.84, -2.43, 28.19], [-9.26, -4.6, 28.58], [-6.13, -3.71, 27.27], [-11.17, -4.64, 49.21], [-13.22, -8.85, 48.5], [-9.78, -9.52, 48.07], [-8.9, -7.41, 46.17], [-5.55, -8.32, 45.72], [-13.32, -7.38, 45.08], [-12.18, -9.32, 43.44], [-8.89, -8.37, 42.84], [-11.15, -5.71, 42.2], [-4.42, -0.14, 40.62], [-12.23, -8.34, 39.98], [-8.94, -7.38, 39.38], [-7.81, -9.32, 37.77], [-4.52, -8.37, 37.16], [-12.33, -9.33, 36.52], [-11.14, -7.38, 34.94], [-7.86, -8.34, 34.3], [-4.58, -0.14, 33.7], [-14.54, -9.33, 32.06], [-11.26, -8.3, 31.58], [-7.95, -9.41, 30.65], [-6.96, -7.16, 29.33], [-15.19, -9.02, 28.51], [-12.28, -6.62, 28.84], [-5.63, -8.26, 49.21], [-2.14, -1.61, 48.5], [-9.78, -2.29, 48.07], [-8.9, -0.17, 46.17], [-5.55, -1.08, 45.72], [-2.23, -0.14, 45.08], [-1.09, -2.09, 43.44], [-8.89, -1.13, 42.84], [-5.61, -9.33, 42.2], [-9.96, -3.76, 40.62], [-1.14, -1.1, 39.98], [-8.94, -0.14, 39.38], [-7.81, -2.09, 37.77], [-4.52, -1.13, 37.16], [-1.24, -2.1, 36.52], [-11.14, -0.14, 34.94], [-7.86, -1.1, 34.3], [-10.12, -3.76, 33.7], [-3.49, -2.04, 31.95], [-11.28, -1.28, 31.48], [-7.9, -2.25, 30.95], [-6.84, -0.09, 29.61], [-3.82, -0.86, 28.09], [-9.67, -1.27, 26.86]], "relaxed_positions_A": [[-9.62, -9.57, 6.79], [-6.97, -6.71, 6.9], [-16.28, -10.39, 8.62], [-11.46, -5.87, 8.73], [-8.35, -8.2, 8.14], [-6.95, -3.97, 9.68], [-9.63, -1.44, 9.73], [-9.67, -6.9, 9.8], [-6.99, -9.38, 9.83], [-8.33, -5.4, 11.18], [-8.3, -0.02, 11.15], [-11.08, -2.7, 11.16], [-9.71, -9.44, 12.48], [-6.85, -6.86, 12.53], [-7.0, -1.43, 12.57], [-9.68, -3.99, 12.62], [-5.54, 0.0, 13.93], [-5.54, -5.43, 13.93], [-8.31, -8.14, 13.93], [-6.95, -3.99, 15.25], [-9.63, -1.43, 15.3], [-9.77, -6.86, 15.34], [-6.91, -9.42, 15.39], [-8.31, -5.43, 16.71], [-2.77, 0.0, 16.71], [-11.09, -2.71, 16.71], [-9.72, -9.42, 18.02], [-6.85, -6.86, 18.07], [-7.0, -1.43, 18.11], [-9.68, -3.99, 18.17], [-5.54, 0.0, 19.48], [-11.09, -5.43, 19.48], [-8.31, -8.14, 19.48], [-6.93, -3.98, 20.8], [-9.65, -1.48, 20.81], [-9.73, -6.82, 20.89], [-6.89, -9.41, 20.93], [-8.21, -5.43, 22.29], [-2.71, -0.05, 22.22], [-11.12, -2.72, 22.24], [-9.55, -9.37, 23.51], [-6.78, -6.69, 23.8], [-7.05, -1.45, 23.65], [-9.68, -3.97, 23.75], [-11.42, -10.41, 24.52], [-10.8, -5.87, 24.54], [-8.15, -8.15, 25.12], [-9.79, -6.9, 26.33], [-7.1, -9.67, 26.55], [-15.17, -9.57, 6.79], [-12.52, -6.71, 6.9], [-10.74, -10.39, 8.62], [-5.91, -5.87, 8.73], [-13.89, -8.2, 8.14], [-12.49, -3.97, 9.68], [-4.09, -1.44, 9.73], [-4.13, -6.9, 9.8], [-12.53, -9.38, 9.83], [-2.78, -5.4, 11.18], [-2.76, -0.02, 11.15], [-5.53, -2.7, 11.16], [-15.26, -9.44, 12.48], [-12.4, -6.86, 12.53], [-1.46, -1.43, 12.57], [-4.14, -3.99, 12.62], [0.0, 0.0, 13.93], [-11.09, -5.43, 13.93], [-13.86, -8.14, 13.93], [-12.49, -3.99, 15.25], [-4.08, -1.43, 15.3], [-4.23, -6.86, 15.34], [-12.45, -9.42, 15.39], [-13.86, -5.43, 16.71], [-8.31, 0.0, 16.71], [-5.54, -2.71, 16.71], [-15.26, -9.42, 18.02], [-12.4, -6.86, 18.07], [-1.46, -1.43, 18.11], [-4.14, -3.99, 18.17], [0.0, 0.0, 19.48], [-5.54, -5.43, 19.48], [-13.86, -8.14, 19.48], [-12.5, -3.98, 20.76], [-4.09, -1.43, 20.83], [-4.25, -6.86, 20.88], [-12.48, -9.46, 20.93], [-2.89, -5.3, 22.21], [-8.4, -0.03, 22.22], [-5.53, -2.71, 22.27], [-15.31, -9.44, 23.53], [-12.5, -6.89, 23.37], [-1.45, -1.47, 23.68], [-4.14, -3.91, 23.78], [-0.0, -0.01, 25.09], [-5.48, -5.26, 25.33], [-13.83, -8.15, 24.95], [-3.92, -6.7, 26.35], [-12.52, -9.51, 26.38], [-5.6, -1.01, 49.2], [-7.65, -5.21, 48.49], [-4.21, -5.89, 48.07], [-3.32, -3.77, 46.17], [-11.06, -4.68, 45.72], [-7.74, -3.74, 45.08], [-6.6, -5.69, 43.44], [-3.31, -4.73, 42.84], [-5.58, -2.08, 42.19], [-4.39, -7.36, 40.62], [-6.66, -4.7, 39.98], [-3.37, -3.74, 39.37], [-13.32, -5.69, 37.76], [-10.03, -4.73, 37.16], [-6.76, -5.69, 36.52], [-5.57, -3.74, 34.94], [-13.38, -4.7, 34.3], [-4.55, -7.36, 33.69], [-8.86, -5.65, 32.06], [-5.51, -4.8, 31.34], [-13.05, -4.92, 30.86], [-11.88, -2.45, 28.18], [-9.28, -4.6, 28.59], [-6.13, -3.72, 27.31], [-11.14, -4.63, 49.2], [-13.19, -8.83, 48.49], [-9.75, -9.51, 48.07], [-8.87, -7.39, 46.17], [-5.52, -8.3, 45.72], [-13.29, -7.36, 45.08], [-12.15, -9.31, 43.44], [-8.86, -8.35, 42.84], [-11.12, -5.69, 42.19], [-4.39, -0.12, 40.62], [-12.2, -8.32, 39.98], [-8.91, -7.36, 39.37], [-7.78, -9.31, 37.76], [-4.49, -8.35, 37.16], [-12.3, -9.31, 36.52], [-11.11, -7.36, 34.94], [-7.83, -8.32, 34.3], [-4.55, -0.13, 33.69], [-14.53, -9.33, 32.05], [-11.25, -8.29, 31.58], [-7.93, -9.41, 30.69], [-6.97, -7.15, 29.34], [-15.23, -9.03, 28.49], [-12.29, -6.63, 28.84], [-5.6, -8.24, 49.2], [-2.11, -1.59, 48.49], [-9.75, -2.27, 48.07], [-8.87, -0.16, 46.17], [-5.52, -1.07, 45.72], [-2.2, -0.12, 45.08], [-1.06, -2.07, 43.44], [-8.86, -1.12, 42.84], [-5.58, -9.31, 42.19], [-9.93, -3.74, 40.62], [-1.11, -1.09, 39.98], [-8.91, -0.13, 39.37], [-7.78, -2.07, 37.76], [-4.49, -1.12, 37.16], [-1.21, -2.08, 36.52], [-11.11, -0.12, 34.94], [-7.83, -1.09, 34.3], [-10.09, -3.74, 33.69], [-3.48, -2.04, 31.94], [-11.25, -1.29, 31.45], [-7.88, -2.28, 30.98], [-6.9, -0.09, 29.63], [-3.83, -0.81, 28.13], [-9.7, -1.31, 26.88]], "largest_force_eV_per_A": 0.043}, "notes_on_the_results": {"warnings": ["ZnAl₂Se₄'s bare levels, and so the dipole, are those of its partly filled plane, and may be far from a real surface's. So may the line-up, where the crystals hardly bond.", "Alone, the slab of BaTe₂ has states deep in its gap, as a face that isn't fully reconstructed does. Its bare levels, the dipole and the work may therefore be far from a real surface's, and so may the line-up where the crystals hardly bond.", "The joined cell has next to no gap in r²SCAN, so the offsets depend on how the states there are filled.", "The joined cell has rearranged, moving an atom of Te in BaTe₂ by 2.3 Å, and another search could end elsewhere.", "Alone, the slab of BaTe₂ has rearranged, moving an atom of Te by 2.0 Å. Its bare levels are that slab's, and the work is measured against it."]}, "run_times": ["structure search with the learned potential PET-MAD and D3 (170 atoms): 253 s on 16 vCPUs (AMD EPYC).", "r²SCAN+rVV10 potentials and edges of a bulk crystal in our DFT code, 2 runs (6 to 7 atoms): 7 to 13 s each on 16 vCPUs (AMD EPYC, Intel Xeon).", "HSE06 band edges of a bulk crystal in our DFT code, 2 runs (6 to 7 atoms): 12 to 25 s each on 16 vCPUs (AMD EPYC).", "r²SCAN+rVV10 relaxation of a slab in our DFT code, 3 runs (72 to 170 atoms): 119 to 646 s each on 16 vCPUs (Intel Xeon).", "r²SCAN+rVV10 single point of a slab in our DFT code, 3 runs (72 to 170 atoms): 58 to 247 s each on 16 vCPUs (Intel Xeon)."]}